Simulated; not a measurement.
{"series": "Adsorption of H2O2 on layered materials", "what_changes": "the material", "about": "These values are gathered from the members' own records, and the series may have further members that aren't given here. A pair of members is compared in the methods that have both. The methods disagree on it if two put it in opposite orders, each by more than any stated margin, and it's otherwise too close to tell if one is within that margin. Signs are counted likewise. A percentage is null where the mean size is within the margin. Agreement between methods doesn't show that they're right.", "quantities": [{"quantity": "adsorption energy, in eV", "methods_and_checks": ["Plane-wave PAW DFT, with one adsorbate in a periodic slab's cell. A learned potential proposed the poses, r²SCAN+rVV10 relaxed the best, and the other functionals took its lowest structure, which they relaxed again on metals and left as it was elsewhere, so another form may be lower in them. Each value is for the lowest structure found in which the adsorbate stays whole, counted from the clean slab and the free adsorbate, and is negative for binding. A member that reacted in every start, or in effect in its lowest structure, is missing. Reactions weren't searched for and no barrier was calculated, so a member with no remark on a lower product may be only metastable too. Members can also differ in their cell, as each one's coverage shows, and unlike surfaces in their slab's thickness and in how fully they're ended."], "members": [{"member": "a free sheet of graphene", "note": "0.8 per nm²; no bond to the surface", "r²SCAN+rVV10": -0.21, "rev-vdW-DF2": -0.18, "RPBE-D3": -0.18}, {"member": "a free monolayer of h-BN", "note": "0.7 per nm²; hydrogen-bonded; its class is unchecked against measurements", "r²SCAN+rVV10": -0.23, "rev-vdW-DF2": -0.2, "RPBE-D3": -0.19, "HSE06-D3": -0.19, "ωB97M-V": -0.22}, {"member": "a free monolayer of MoS₂", "note": "0.7 per nm²; hydrogen-bonded; its class is unchecked against measurements", "r²SCAN+rVV10": -0.23, "rev-vdW-DF2": -0.2, "RPBE-D3": -0.2, "HSE06-D3": -0.23, "ωB97M-V": -0.22}, {"member": "a free monolayer of WSe₂", "note": "0.7 per nm²; hydrogen-bonded; its class is unchecked against measurements", "r²SCAN+rVV10": -0.23, "rev-vdW-DF2": -0.19, "RPBE-D3": -0.22, "HSE06-D3": -0.25, "ωB97M-V": -0.22}], "agreement": {"margin": 0.05, "all methods": {"on_each_member's_sign": {"agree": 4, "disagree": 0}, "on_each_pair's_order": {"agree": 0, "disagree": 0, "too_close_to_tell": 6}}, "rev-vdW-DF2 against r²SCAN+rVV10": {"on_each_member's_sign": {"agree": 4, "disagree": 0}, "on_each_pair's_order": {"agree": 0, "disagree": 0, "too_close_to_tell": 6}, "mean_difference": 0.0325, "mean_absolute_difference_as_percent_of_the_mean_size": 14.4, "mean_absolute_difference_in_changes_between_members_as_percent_of_their_mean_size": null}, "RPBE-D3 against r²SCAN+rVV10": {"on_each_member's_sign": {"agree": 4, "disagree": 0}, "on_each_pair's_order": {"agree": 0, "disagree": 0, "too_close_to_tell": 6}, "mean_difference": 0.0275, "mean_absolute_difference_as_percent_of_the_mean_size": 12.2, "mean_absolute_difference_in_changes_between_members_as_percent_of_their_mean_size": null}, "HSE06-D3 against r²SCAN+rVV10": {"on_each_member's_sign": {"agree": 3, "disagree": 0}, "on_each_pair's_order": {"agree": 0, "disagree": 0, "too_close_to_tell": 3}, "mean_difference": 0.00667, "mean_absolute_difference_as_percent_of_the_mean_size": 8.7, "mean_absolute_difference_in_changes_between_members_as_percent_of_their_mean_size": null}, "ωB97M-V against r²SCAN+rVV10": {"on_each_member's_sign": {"agree": 3, "disagree": 0}, "on_each_pair's_order": {"agree": 0, "disagree": 0, "too_close_to_tell": 3}, "mean_difference": 0.01, "mean_absolute_difference_as_percent_of_the_mean_size": 4.3, "mean_absolute_difference_in_changes_between_members_as_percent_of_their_mean_size": null}}}]}